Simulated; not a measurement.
{"title": "F dissolved in Ir, between its sites and at its vacancies", "series": ["F in elemental metals, at vacancies", "F in elemental metals, between the sites", "Light impurities in Ir, at vacancies", "Light impurities in Ir, between the sites"], "method": "Plane-wave PAW DFT in VASP 6.6.1, in a neutral periodic cell of the ideal crystal, of fixed size, with no spin–orbit coupling. The supercells have no spin, though PBEsol tested the guest's main structures for a moment. The learned potentials PET-OMat-S 1.0 and PET-MAD-S 1.6 proposed structures and shaped the optimiser's steps, and give none of the values. r²SCAN relaxed them with quicker settings: a coarse 2×2×2 k-mesh, a smearing of 0.2 eV, a cutoff of 400 eV, and softer PAW datasets, some with fewer semicore shells. Those also gave the guest's force constants, by central differences with the host held still. Its final energies are single points at 500 eV, with the recommended or harder datasets, on a 5×5×5 mesh in the coarse mesh's density (Harris's energy), extrapolated from a smearing of 0.1 eV to none. For those each structure was given any symmetry that it had within 0.1 Å, and stretched to those datasets' lattice, which was relaxed at 800 eV. r²SCAN+rVV10, PBEsol and RPBE gave single points at those structures on the coarse mesh, stretched to each one's own lattice (for r²SCAN+rVV10 only to first order, by the pressure), and take r²SCAN's correction for the mesh and its force constants. Each relaxed its own gases and elements.", "search": "Each potential relaxed the guest from starts all over the crystal and within 2.8 Å of each vacancy, and shook the lowest forms. r²SCAN screened the unlike low ones by single points, and relaxed the likeliest. A lower form can be missed, and the guest meets no other defect or guest. Twenty random cases were searched again, harder and from another seed but with the same potentials. They gave no lower interstitial, and one trap that was 0.04 eV lower. ", "definitions": "A solution energy is that of putting one guest atom in the crystal, in the lowest form found, and is positive where that costs energy. It's static unless it has the zero-point energies, of the guest and the gas alone. At a vacancy the guest may take the empty site or lie beside it, and the removed atom joins the host. A binding energy is that gained when an interstitial guest meets a vacancy that is already there. A solubility is the guests per host atom in equilibrium with 1 bar of each named gas, for an ideal gas and guests that don't meet. Above about −2 it only says how far the guest's activity must fall for the solution to be dilute, and any compound that the guest forms with the host would cap it. Values at a temperature count the guest's own harmonic vibrations and its equivalent places, but not the host's vibrations, expansion, melting or changes of phase, which can be worth a decade or two. A relaxation volume is the defect's swelling of the crystal at a fixed shape: the rise in the cell's pressure times its volume, over the bulk modulus for an even scaling of the perfect crystal. A free crystal's can differ much where the crystal is anisotropic or its atoms shift under pressure, and a small one even in sign. The strain energy is roughly what the even swelling would release, and hasn't been taken off.", "known_errors": "We found no sound measurement for this sort of guest and host, so these values are unchecked. In tests, a still finer mesh moved solution and binding energies by up to 0.07 eV (6%) in eight cases, harder datasets at 600 eV by up to 0.04 eV (1%) in six, and a self-consistent density moved five solution energies by up to 0.03 eV (1%). Seventeen metals' vacancies were within 3% of a second program's. The fine mesh's own correction can be 0.6 eV (20 to 60%), so the other methods, which borrow it, aren't wholly independent. The cell's size wasn't tested. Relaxation volumes come from the coarse mesh, and were up to 12% off for five interstitials, and probably about 20% for copper's vacancy, though one doubtful test gave 50%.", "host": {"name": "Ir", "structure": "face-centred cubic", "space_group": "Fm-3m (225)", "r²SCAN lattice constants, Å": [3.853, 3.853, 3.853], "r²SCAN bulk modulus, under a uniform stretch with no relaxation, GPa": 378, "supercell": "108 sites, about 12 Å or more from their images"}, "forms": {"as an interstitial": {"solution energy, eV": {"from F₂ gas": {"static": {"r²SCAN": 4.06, "r²SCAN+rVV10": 4.08, "PBEsol": 4.61, "RPBE": 4.5}, "with zero-point energies": {"r²SCAN": 4.12, "r²SCAN+rVV10": 4.14, "PBEsol": 4.67, "RPBE": 4.56}}, "from HF, leaving H₂": {"static": {"r²SCAN": 6.88, "r²SCAN+rVV10": 6.9, "PBEsol": 7.41, "RPBE": 7.2}, "with zero-point energies": {"r²SCAN": 6.86, "r²SCAN+rVV10": 6.88, "PBEsol": 7.39, "RPBE": 7.18}}}, "agreement": "r²SCAN, r²SCAN+rVV10, PBEsol and RPBE put the static solution energy from F₂ gas from 4.06 to 4.61 eV, a spread of 14% of r²SCAN's value.", "log₁₀ of the solubility in this form": {"under F₂": {"100 °C": {"r²SCAN": -59.8, "r²SCAN+rVV10": -60.1, "PBEsol": -67.2, "RPBE": -65.8}, "400 °C": {"r²SCAN": -35.1, "r²SCAN+rVV10": -35.3, "PBEsol": -39.2, "RPBE": -38.5}, "800 °C": {"r²SCAN": -23.6, "r²SCAN+rVV10": -23.8, "PBEsol": -26.2, "RPBE": -25.7}}, "under HF and H₂": {"100 °C": {"r²SCAN": -97.2, "r²SCAN+rVV10": -97.5, "PBEsol": -104.3, "RPBE": -101.5}, "400 °C": {"r²SCAN": -56.0, "r²SCAN+rVV10": -56.2, "PBEsol": -60.0, "RPBE": -58.4}, "800 °C": {"r²SCAN": -36.8, "r²SCAN+rVV10": -36.9, "PBEsol": -39.3, "RPBE": -38.4}}}, "r²SCAN's lowest form": {"form": "The guest lies 1.67 Å from the nearest site, which is one of Ir.", "guest's nearest atoms' distances, Å": {"Ir": [2.01, 2.01, 2.01, 2.01]}, "guest's Bader charge, e": -0.64, "guest's Bader volume, Å³": 6.6, "quanta of the guest's vibrations, meV": [61, 61, 61], "relaxation volume, Å³": 14.6, "strain energy of the fixed cell, eV": 0.16, "atoms around the guest (x y z from it, Å)": "Ir 1.16 1.16 1.16; Ir -1.16 -1.16 1.16; Ir 1.16 -1.16 -1.16; Ir -1.16 1.16 -1.16; Ir 0.96 0.96 -2.89; Ir -0.96 -0.96 -2.89; Ir 0.96 -0.96 2.89; Ir -0.96 0.96 2.89; Ir -2.89 0.96 0.96; Ir 2.89 -0.96 0.96; Ir 0.96 -2.89 0.96; Ir -0.96 2.89 0.96; Ir -2.89 -0.96 -0.96; Ir 2.89 0.96 -0.96; Ir 0.96 2.89 -0.96; Ir -0.96 -2.89 -0.96"}}, "at a vacancy": {"lone vacancy's formation energy, eV": {"r²SCAN": 1.64, "r²SCAN+rVV10": 1.8, "PBEsol": 1.82, "RPBE": 1.46}, "solution energy, with the making of the vacancy, eV": {"from F₂ gas": {"static": {"r²SCAN": 1.73, "r²SCAN+rVV10": 1.75, "PBEsol": 2.03, "RPBE": 2.02}, "with zero-point energies": {"r²SCAN": 1.73, "r²SCAN+rVV10": 1.76, "PBEsol": 2.04, "RPBE": 2.02}}, "from HF, leaving H₂": {"static": {"r²SCAN": 4.55, "r²SCAN+rVV10": 4.57, "PBEsol": 4.83, "RPBE": 4.71}, "with zero-point energies": {"r²SCAN": 4.47, "r²SCAN+rVV10": 4.5, "PBEsol": 4.76, "RPBE": 4.64}}}, "binding energy, eV": {"static": {"r²SCAN": 3.97, "r²SCAN+rVV10": 4.13, "PBEsol": 4.4, "RPBE": 3.95}, "with zero-point energies": {"r²SCAN": 4.02, "r²SCAN+rVV10": 4.18, "PBEsol": 4.45, "RPBE": 4.0}}, "agreement": "r²SCAN, r²SCAN+rVV10, PBEsol and RPBE put the static binding energy from 3.95 to 4.40 eV, a spread of 11% of r²SCAN's value.", "log₁₀ of the vacancies per host atom that would trap half of the guests": {"100 °C": {"r²SCAN": -55.5, "r²SCAN+rVV10": -57.7, "PBEsol": -61.3, "RPBE": -55.2}, "400 °C": {"r²SCAN": -31.5, "r²SCAN+rVV10": -32.7, "PBEsol": -34.7, "RPBE": -31.3}, "800 °C": {"r²SCAN": -20.4, "r²SCAN+rVV10": -21.2, "PBEsol": -22.4, "RPBE": -20.3}}, "log₁₀ of the solubility in this form, with vacancies in equilibrium": {"under F₂": {"100 °C": {"r²SCAN": -26.4, "r²SCAN+rVV10": -26.8, "PBEsol": -30.5, "RPBE": -30.3}, "400 °C": {"r²SCAN": -15.9, "r²SCAN+rVV10": -16.1, "PBEsol": -18.2, "RPBE": -18.1}, "800 °C": {"r²SCAN": -10.9, "r²SCAN+rVV10": -11.1, "PBEsol": -12.4, "RPBE": -12.3}}, "under HF and H₂": {"100 °C": {"r²SCAN": -63.8, "r²SCAN+rVV10": -64.1, "PBEsol": -67.6, "RPBE": -66.1}, "400 °C": {"r²SCAN": -36.8, "r²SCAN+rVV10": -36.9, "PBEsol": -38.9, "RPBE": -38.0}, "800 °C": {"r²SCAN": -24.1, "r²SCAN+rVV10": -24.2, "PBEsol": -25.5, "RPBE": -24.9}}}, "in r²SCAN": {"form": "The guest is on a site of Ir, 0.65 Å from its centre.", "guest's nearest atoms' distances, Å": {"Ir": [2.28, 2.28, 2.28, 2.82, 2.82, 2.82, 2.82, 2.82, 2.82]}, "guest's Bader charge, e": -0.64, "guest's Bader volume, Å³": 8.7, "quanta of the guest's vibrations, meV": [23, 23, 31], "relaxation volume, Å³": -0.6, "strain energy of the fixed cell, eV": 0.0, "atoms around the guest (x y z from it, Å)": "Ir -1.59 1.59 0.42; Ir 0.42 1.59 -1.59; Ir -1.59 -0.42 -1.59; Ir -1.55 -2.32 0.39; Ir 2.32 1.55 0.39; Ir 0.39 -2.32 -1.55; Ir 2.32 -0.39 -1.55; Ir 0.39 1.55 2.32; Ir -1.55 -0.39 2.32; Ir 2.28 -2.28 0.37; Ir 0.37 -2.28 2.28; Ir 2.28 -0.37 2.28; Ir 0.38 3.45 0.38; Ir -3.45 -0.38 0.38; Ir 0.38 -0.38 -3.45"}}}, "run_times": ["a perfect crystal, relaxed in r²SCAN in VASP, 3 runs (1 atoms): 59 to 123 s each on 32 vCPUs (AMD EPYC, Intel Xeon).", "a perfect crystal, relaxed in PBEsol in VASP, 2 runs (1 atoms): 42 to 45 s each on 32 vCPUs (AMD EPYC).", "a perfect crystal, relaxed in RPBE in VASP, 2 runs (1 atoms): 52 to 57 s each on 32 vCPUs (AMD EPYC).", "a perfect crystal, relaxed in r²SCAN+rVV10 in VASP, 2 runs (1 atoms): 91 to 92 s each on 32 vCPUs (AMD EPYC).", "a reference gas, relaxed in r²SCAN in VASP, with its vibrations, 3 runs (2 atoms): 197 to 355 s each on 16 vCPUs (AMD EPYC, Intel Xeon).", "a reference gas, relaxed in PBEsol in VASP, with its vibrations, 3 runs (2 atoms): 142 to 195 s each on 16 vCPUs (AMD EPYC, Intel Xeon).", "a reference gas, relaxed in RPBE in VASP, with its vibrations, 3 runs (2 atoms): 90 to 153 s each on 16 vCPUs (AMD EPYC).", "a reference gas, relaxed in r²SCAN+rVV10 in VASP, with its vibrations, 3 runs (2 atoms): 550 to 829 s each on 16 vCPUs (AMD EPYC).", "single points in r²SCAN and r²SCAN+rVV10 in VASP, with Bader charges by critic2, and r²SCAN's levels on the fine mesh, 5 runs (107 to 109 atoms): 2,092 to 3,989 s each on 32 vCPUs (AMD EPYC, Intel Xeon).", "a PBEsol single point in VASP, on the coarse mesh, 5 runs (107 to 109 atoms): 669 to 1,749 s each on 16 vCPUs (AMD EPYC, Intel Xeon).", "a RPBE single point in VASP, on the coarse mesh, 5 runs (107 to 109 atoms): 754 to 1,190 s each on 16 vCPUs (AMD EPYC, Intel Xeon).", "a search for forms and paths with the learned potential PET-OMat-S 1.0, which only proposes structures (109 atoms): 385 s on 8 vCPUs (AMD EPYC).", "a search for forms and paths with the learned potential PET-MAD-S 1.6, which only proposes structures (109 atoms): 822 s on 8 vCPUs (AMD EPYC).", "the choice of the next runs, with any further paths from the learned potential PET-OMat-S 1.0, 5 runs: 2 to 3 s each on 4 vCPUs (AMD EPYC, Intel Xeon).", "a r²SCAN single point in VASP, to screen a proposed structure, 8 runs (108 to 109 atoms): 705 to 3,281 s each on 16 vCPUs (AMD EPYC, Intel Xeon).", "a r²SCAN relaxation in VASP, with the guest's force constants, 4 runs (108 to 109 atoms): 3,054 to 4,491 s each on 32 vCPUs (AMD EPYC, Intel Xeon).", "a r²SCAN search for a saddle in VASP, with the guest's force constants and a descent to its ends (109 atoms): 3,048 s on 32 vCPUs (AMD EPYC).", "a r²SCAN search for a saddle in VASP, from an elastic band, with the guest's force constants and a descent to its ends (109 atoms): 26,696 s on 32 vCPUs (AMD EPYC).", "PBEsol single points in VASP, with and without spin, 3 runs (108 to 109 atoms): 2,595 to 2,955 s each on 16 vCPUs (AMD EPYC).", "a search for single sites' forms with the learned potential PET-MAD-S 1.6, which only proposes structures (107 atoms): 290 s on 4 vCPUs (AMD EPYC).", "a search for single sites' forms with the learned potential PET-OMat-S 1.0, which only proposes structures (107 atoms): 127 s on 4 vCPUs (AMD EPYC).", "a r²SCAN relaxation in VASP (107 atoms): 1,349 s on 32 vCPUs (AMD EPYC).", "a search for the guest's forms at a vacancy with the learned potential PET-OMat-S 1.0, which only proposes structures (108 atoms): 126 s on 8 vCPUs (AMD EPYC).", "a search for the guest's forms at a vacancy with the learned potential PET-MAD-S 1.6, which only proposes structures (108 atoms): 241 s on 8 vCPUs (AMD EPYC)."]}